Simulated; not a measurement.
{"formula": "La3YV4O16", "space_group": "C222", "property": "phonon spectrum", "method": {"name": "harmonic phonons by finite displacements in r²SCAN", "program": "The DFT code for the forces and phonopy 4.13 for the dynamical matrices, with our own scripts for the force constants, their interpolation and the sums", "known_error": "In our tests of r²SCAN on insulators without moments, the highest optical frequency at Γ, without any longitudinal shift, was typically 1.3% from the measured one (91 crystals) and the entropy at 298 K 1.2% (62), with nine in ten within about 6 and 4%, but one soft polar mode was 30% too low. Those tests had phonopy's usual interpolation, and not this one, which hasn't been tested against measurement. It's least sure for the softest sound waves, which it can make too stiff or too soft, and so for the displacements, above all in layers, chains or molecules."}, "notes": ["The force constants are from frozen waves at 6 distinct wavevectors, on a superlattice that is at least 12 Å across.", "The LO–TO splitting is from Born charges and ε∞ found by perturbation theory with r²SCAN.", "The optical frequencies at Γ are without the shift of the longitudinal modes.", "The sums over the modes are given whether or not the crystal survives to each temperature, and leave out anharmonicity and thermal expansion.", "An instability between the calculated wavevectors could be missed, as could a weak one to a uniform strain.", "The Debye temperature is that of a Debye spectrum with the same mean frequency, and can lie far from the usual one, which rests on the sound waves.", "Wavevectors q are in the reciprocal axes of the conventional cell. After ≡ comes the shortest equivalent one.", "The remaining notes are on the crystal's structure and ground state.", "In our tests on thirteen oxides of pentavalent V, the gap in r²SCAN was from 13% narrower than the measured one to 30% wider, and more often wider."], "structure": {"cell": {"a": 6.484, "b": 10.388, "c": 10.491}, "sites": [["La", "2a", 0, 0, 0], ["La", "4k", 0.25, 0.25, 0.2551], ["Y", "2c", 0.5, 0, 0.5], ["V", "2b", 0, 0.5, 0], ["V", "2d", 0, 0, 0.5], ["V", "4k", 0.25, 0.25, 0.7393], ["O", "8l", 0.085, 0.1609, 0.8305], ["O", "8l", 0.0845, 0.3429, 0.6507], ["O", "8l", 0.1677, 0.4101, 0.0885], ["O", "8l", 0.1732, 0.0874, 0.4128]], "relaxed_in": "r²SCAN", "starting_structure": "a guess, made by putting other elements into another crystal's structure, and relaxing or resizing it with learned potentials"}, "values": {"has_imaginary_modes": false, "highest_frequency_cm-1": 948, "optical_frequencies_at_gamma_cm-1": [80, 83, 84, 112, 112, 116, 120, 126, 132, 137, 138, 143, 148, 148, 148, 152, 162, 164, 176, 178, 187, 190, 222, 228, 230, 230, 241, 241, 243, 247, 248, 253, 256, 265, 294, 301, 302, 304, 328, 329, 335, 338, 341, 374, 374, 375, 420, 421, 436, 444, 448, 458, 477, 775, 777, 789, 793, 797, 807, 807, 810, 815, 816, 864, 870, 875, 890, 895, 899], "highest_longitudinal_frequency_at_gamma_cm-1": 947, "frequencies_at_zone_boundary_cm-1": {"q = (1, 0, 0) ≡ (0, 1, 0)": [37, 39, 80, 82, 98, 104, 116, 116, 130, 132, 134, 136, 138, 144, 147, 149, 150, 152, 161, 164, 167, 171, 177, 187, 188, 222, 230, 237, 238, 242, 243, 246, 247, 249, 251, 252, 283, 292, 293, 297, 301, 304, 325, 329, 338, 341, 359, 359, 400, 405, 422, 422, 444, 460, 466, 486, 768, 770, 791, 793, 808, 812, 829, 829, 864, 867, 870, 872, 884, 886, 894, 896], "q = (0, 0, 1/2)": [44, 46, 65, 65, 82, 83, 99, 102, 110, 116, 120, 127, 133, 142, 146, 147, 149, 154, 155, 157, 163, 180, 187, 199, 207, 222, 228, 232, 233, 234, 238, 239, 255, 256, 266, 270, 274, 279, 304, 305, 315, 318, 322, 327, 358, 359, 362, 364, 387, 396, 439, 440, 440, 444, 459, 476, 777, 785, 794, 799, 807, 808, 811, 814, 833, 839, 874, 876, 886, 897, 909, 913], "q = (1/2, 1/2, 1/2)": [64, 65, 95, 96, 109, 109, 113, 115, 119, 121, 124, 130, 131, 135, 148, 149, 169, 175, 177, 178, 180, 181, 189, 194, 209, 225, 231, 234, 238, 241, 243, 250, 259, 261, 269, 274, 278, 284, 306, 306, 318, 320, 325, 330, 343, 344, 350, 356, 386, 394, 396, 403, 440, 444, 493, 499, 778, 779, 783, 786, 789, 789, 809, 811, 825, 830, 872, 872, 884, 894, 936, 938], "q = (1, 0, 1/2) ≡ (0, 1, 1/2)": [73, 74, 75, 78, 92, 94, 94, 107, 134, 136, 137, 139, 142, 142, 149, 149, 150, 157, 161, 162, 165, 171, 172, 184, 188, 225, 229, 233, 237, 242, 242, 242, 249, 250, 251, 252, 287, 288, 296, 297, 306, 307, 315, 318, 352, 352, 352, 353, 403, 412, 413, 416, 456, 457, 465, 483, 775, 781, 782, 787, 817, 818, 818, 819, 869, 869, 870, 876, 884, 888, 888, 893], "q = (1/2, 1/2, 0)": [84, 90, 93, 96, 104, 105, 108, 109, 111, 114, 125, 129, 132, 133, 152, 162, 167, 171, 174, 176, 177, 180, 186, 192, 208, 226, 228, 229, 235, 241, 252, 253, 264, 268, 268, 269, 278, 284, 308, 308, 317, 320, 325, 330, 345, 346, 350, 355, 385, 393, 397, 403, 441, 445, 489, 496, 778, 778, 782, 784, 791, 791, 803, 803, 840, 841, 872, 873, 884, 893, 934, 936]}, "dispersion_cm-1": {"(ζ, 0, 0)": {"ζ = 0": [0, 0, 0, 80, 83, 84, 112, 112, 116, 120, 126, 132, 137, 138, 143, 147, 148, 148, 152, 162, 165, 176, 178, 190, 201, 222, 230, 230, 239, 241, 243, 247, 248, 253, 256, 265, 294, 301, 302, 304, 327, 329, 334, 335, 339, 341, 374, 374, 375, 420, 421, 441, 444, 448, 458, 477, 775, 777, 791, 793, 801, 807, 810, 815, 816, 864, 870, 875, 890, 895, 899, 947], "ζ = 1/2*": [64, 69, 92, 93, 103, 107, 115, 120, 122, 123, 124, 130, 133, 136, 141, 156, 161, 164, 176, 179, 180, 190, 192, 194, 205, 225, 229, 232, 236, 242, 247, 253, 258, 260, 272, 274, 274, 290, 301, 313, 315, 315, 326, 336, 343, 345, 348, 360, 381, 395, 395, 402, 442, 452, 469, 509, 776, 780, 782, 786, 789, 790, 798, 812, 813, 869, 874, 882, 894, 898, 900, 942], "ζ = 1": [37, 39, 80, 82, 98, 104, 116, 116, 130, 132, 134, 136, 138, 144, 147, 149, 150, 152, 161, 164, 167, 171, 177, 187, 188, 222, 230, 237, 238, 242, 243, 246, 247, 249, 251, 252, 283, 292, 293, 297, 301, 304, 325, 329, 338, 341, 359, 359, 400, 405, 422, 422, 444, 460, 466, 486, 768, 770, 791, 793, 808, 812, 829, 829, 864, 867, 870, 872, 884, 886, 894, 896]}, "(0, ζ, 0)": {"ζ = 0": [0, 0, 0, 80, 83, 84, 112, 112, 116, 120, 126, 132, 137, 138, 146, 148, 148, 152, 152, 162, 165, 176, 187, 190, 211, 225, 228, 230, 232, 241, 241, 243, 247, 248, 256, 265, 284, 294, 301, 302, 304, 328, 329, 335, 338, 341, 374, 374, 375, 420, 421, 436, 444, 448, 458, 477, 777, 789, 792, 797, 807, 807, 810, 815, 816, 864, 870, 875, 890, 895, 899, 916], "ζ = 1/2*": [47, 65, 78, 79, 83, 93, 95, 102, 116, 122, 131, 134, 137, 144, 146, 151, 154, 155, 157, 158, 165, 168, 181, 189, 205, 226, 230, 231, 235, 235, 240, 242, 249, 250, 257, 269, 275, 289, 298, 304, 306, 315, 317, 324, 352, 353, 359, 361, 390, 411, 413, 440, 442, 457, 462, 480, 778, 782, 784, 796, 806, 815, 817, 819, 834, 870, 871, 875, 885, 886, 895, 911], "ζ = 1": [37, 39, 80, 82, 98, 104, 116, 116, 130, 132, 134, 136, 138, 144, 147, 149, 150, 152, 161, 164, 167, 171, 177, 187, 188, 222, 230, 237, 238, 242, 243, 246, 247, 249, 251, 252, 283, 292, 293, 297, 301, 304, 325, 329, 338, 341, 359, 359, 400, 405, 422, 422, 444, 460, 466, 486, 768, 770, 791, 793, 808, 812, 829, 829, 864, 867, 870, 872, 884, 886, 894, 896]}, "(0, 0, ζ)": {"ζ = 0": [0, 0, 0, 80, 83, 84, 112, 112, 116, 120, 126, 132, 138, 138, 143, 147, 147, 148, 152, 165, 176, 178, 180, 187, 209, 222, 228, 230, 232, 241, 243, 247, 247, 248, 253, 265, 284, 294, 301, 302, 305, 327, 329, 335, 338, 341, 374, 374, 375, 420, 421, 436, 444, 448, 458, 477, 775, 789, 793, 797, 807, 807, 810, 815, 816, 864, 870, 875, 890, 895, 899, 917], "ζ = 1/4*": [23, 34, 43, 65, 87, 89, 105, 113, 115, 117, 123, 123, 130, 145, 145, 148, 152, 152, 153, 161, 164, 179, 187, 193, 209, 222, 228, 231, 232, 237, 240, 241, 252, 255, 258, 267, 281, 285, 303, 304, 312, 320, 323, 332, 348, 349, 370, 370, 379, 407, 433, 437, 443, 447, 459, 477, 776, 787, 794, 798, 807, 807, 810, 814, 821, 854, 873, 876, 887, 897, 904, 916], "ζ = 1/2": [44, 46, 65, 65, 82, 83, 99, 102, 110, 116, 120, 127, 133, 142, 146, 147, 149, 154, 155, 157, 163, 180, 187, 199, 207, 222, 228, 232, 233, 234, 238, 239, 255, 256, 266, 270, 274, 279, 304, 305, 315, 318, 322, 327, 358, 359, 362, 364, 387, 396, 439, 440, 440, 444, 459, 476, 777, 785, 794, 799, 807, 808, 811, 814, 833, 839, 874, 876, 886, 897, 909, 913]}}, "density_of_states": {"bin_width_cm-1": 50, "percent_of_modes": [1, 5, 16, 12, 10, 9, 10, 6, 6, 3, 0, 0, 0, 0, 0, 7, 6, 7, 3]}, "mean_frequency_cm-1": 372, "mean_frequency_by_element_cm-1": {"La": 141, "Y": 164, "V": 426, "O": 415}, "debye_temperature_of_the_mean_frequency_K": 714, "widest_gap_cm-1": 259, "branch_groups": [{"branches": 25, "range_cm-1": [0, 212], "kinetic_energy_percent": {"O": 42, "La": 31, "V": 16, "Y": 11}}, {"branches": 31, "range_cm-1": [222, 509], "kinetic_energy_percent": {"O": 82, "V": 13}}, {"branches": 16, "range_cm-1": [768, 948], "kinetic_energy_percent": {"O": 75, "V": 25}}], "zero_point_energy_meV_per_atom": 69.2, "vibrational_free_energy_meV_per_atom": {"50 K": 69, "100 K": 67, "200 K": 57, "298 K": 39, "600 K": -51, "1000 K": -225}, "vibrational_entropy_J_per_K_mol_atoms": {"50 K": 1.4, "100 K": 5.5, "200 K": 14.0, "298 K": 20.9, "600 K": 35.5, "1000 K": 47.6}, "isochoric_heat_capacity_J_per_K_mol_atoms": {"50 K": 3.3, "100 K": 9.0, "200 K": 15.4, "298 K": 18.7, "600 K": 22.8, "1000 K": 24.1}, "isochoric_specific_heat_at_298_K_J_per_g_K": 0.466, "mean_on_site_force_constant_N_per_m": {"La": 203, "Y": 168, "V": 806, "O": 229}, "rms_displacement_along_one_axis_at_298_K_Å": {"La": 0.075, "Y": 0.077, "V": 0.074, "O": 0.104}, "rms_displacement_along_one_axis_at_0_K_Å": {"La": 0.033, "Y": 0.037, "V": 0.038, "O": 0.063}, "rms_displacement_by_axis_at_298_K_Å": {"La": {"a": 0.062, "b": 0.081, "c": 0.08}, "Y": {"a": 0.071, "b": 0.079, "c": 0.081}, "V": {"a": 0.06, "b": 0.08, "c": 0.08}, "O": {"a": 0.09, "b": 0.111, "c": 0.11}}}, "ground_state": {"method": "r²SCAN", "program": "dft", "energy_above_hull_meV_per_atom": 8, "magnetic_order": "none"}, "notes_on_the_results": {"notes": ["For the interpolation, each force constant, apart from the dipoles' part, which is summed by Ewald's method, is shared among its pair's periodic images, with weights that fall as the seventh power of their distance, and the shares are then adjusted to meet Born and Huang's conditions of rotational invariance and zero stress. That leaves the modes at the superlattice's own wavevectors as they were calculated.", "The zone's boundary is listed only where a wave doubles the cell. The softest mode there has 49% of its kinetic energy on La, 22% on O and 19% on V.", "The dispersion's lines are in the reciprocal axes of the conventional cell, and run from Γ up to the wave that doubles the primitive cell. A point with * is interpolated, which is least sure for the lowest branches, and can make a real mode imaginary, or an imaginary one real. At ζ = 0 the longitudinal modes have their shift for that direction."]}, "run_times": {"this_property": ["r²SCAN single point (24 atoms, 64 k-points): 19 s on 4 vCPUs (AMD EPYC).", "r²SCAN single point, 171 runs: from 9 s (24 atoms, 64 k-points) to 79 s (48 atoms, 32 k-points) on 16 vCPUs, summing to 1.9 h.", "r²SCAN DFPT permittivity and Born charges with their ground state (24 atoms, 32 k-points, further k-points of its own for the field's response): 39 s on 16 vCPUs (Intel Xeon).", "phonopy, phonon spectrum and thermal properties from given force constants (24 atoms): 5 s on 4 vCPUs (AMD EPYC).", "phonopy, phonon spectrum and thermal properties from given force constants (24 atoms): 45 s on 1 vCPU (Intel Xeon).", "phonopy, phonon density of states from given force constants (24 atoms): 11 s on 1 vCPU (Intel Xeon).", "phonopy, phonon dispersion from given force constants (24 atoms): 1 s on 1 vCPU (Intel Xeon).", "Together these used 31 vCPU-hours."]}}